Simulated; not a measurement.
{"material": "Pnnm PtO₂(110) on P-1 In₄Sn₃O₁₂(01-1)", "family": "junctions of semiconductors and insulators", "design": {"substrate": "In4Sn3O12", "film": "PtO2", "fit": 1}, "method": "One abrupt interface between two stoichiometric slabs in vacuum, at 0 K, with the film strained to the substrate. Indices are on the axes of each space group's standard setting. Each crystal was relaxed beforehand in r²SCAN+rVV10 in VASP. The learned potential PET-MAD ranked its faces and endings, and with D3 chose the arrangement, and but for magnetic metals and some other magnets set the film's thinning and inner displacements and each slab's far face, which DFT holds as they are. r²SCAN+rVV10 in our DFT code (PAW, 480 eV, dipole correction) relaxed up to 6 Å on each side of the interface, and the same atoms of each slab alone, for up to three pairs of endings. The values are those of the pair with the highest work of separation less the cost of its two cuts, which is the potential's less what the bare slabs gain in DFT. Band edges are those of the unstrained bulk crystals in HSE06, plus any spin–orbit shift from r²SCAN in VASP, lined up by the atoms' potentials in each slab's middle, and followed to the interface along any field there.", "check_against_measurements": {"summary": "The valence offsets were compared with published measurements on 103 pairs, whatever face was measured, and the conduction offsets on 40, many of them derived from measured gaps. They were 0.91 and 0.93 eV off (root mean square). Half of the valence offsets were within 0.38 eV, but 19 missed by over 1 eV, and the worst by 3.9 eV. Sorted afterwards, those with a face that is said to be made neutral by a partly filled plane, or with a warning of a field, did no better than predicting no change, and those with a gap of over 6 eV were about 1.2 eV off. The work and the dipole are unchecked. About a fifth of the library was added after this comparison: most of its magnets, ordered alloys and semimetals, every crystal of over 24 atoms, and those with Pr, Nd or a noble gas.", "properties": {"valence offset": {"bar": "missed, with a mean error in a change of 0.92 eV, against a bar of 0.35 and 1.76 for predicting no change", "least_change_taken_as_resolved": "0.95 eV"}, "conduction offset": {"bar": "missed, with a mean error in a change of 0.70 eV, against a bar of 0.35 and 1.42 for predicting no change", "least_change_taken_as_resolved": "0.95 eV"}}}, "warnings": ["Only those faces of In₄Sn₃O₁₂ that have small cells were tried, so it may have one of lower energy.", "In₄Sn₃O₁₂ is an ordered cell, which stands for a crystal whose mixed atoms are usually disordered.", "Nothing tests how far the two crystals would react in time, or whether this interface could be grown. Other faces, endings or oxygen contents can give very different values."], "caution": "Some of these results are doubtful; see the notes after them.", "substrate": {"formula": "In4Sn3O12", "space_group": "P-1", "lattice_lengths_A": [6.178, 6.266, 12.492], "face": "(01-1)", "cells_in_the_ending": 1, "outer_planes_before_relaxing": "O₂, O₃ at 0.4 Å, In₃O at 0.9 Å, InSn₃ at 1.2 Å", "on_the_relaxed_bare_face": "each element's outermost atom lies at a depth of 0.0 Å for O, 0.7 Å for In and 1.0 Å for Sn", "hse06_gap_eV": 2.78, "r2scan_rvv10_gap_without_spin_orbit_coupling_eV": 1.78, "spin_orbit_coupling_included": true, "bare_ionisation_energy_eV": 8.14, "bare_electron_affinity_eV": 5.36}, "film": {"formula": "PtO2", "space_group": "Pnnm", "lattice_lengths_A": [4.501, 4.525, 3.154], "face": "(110)", "cells_in_the_ending": 1, "outer_planes_before_relaxing": "O, O at 0.9 Å, Pt₂ at 1.2 Å, O at 1.5 Å", "on_the_relaxed_bare_face": "each element's outermost atom lies at a depth of 0.0 Å for O and 1.2 Å for Pt", "note": "The lattice lengths are the unstrained crystal's, and the bare levels the strained film's.", "hse06_gap_eV": 2.11, "r2scan_rvv10_gap_without_spin_orbit_coupling_eV": 0.87, "spin_orbit_coupling_included": true, "bare_ionisation_energy_eV": 8.24, "bare_electron_affinity_eV": 6.12}, "fit": "4 cells of PtO₂(110) on 1 of In₄Sn₃O₁₂(01-1), with [001] along [100], in 78.2 Å² and 320 atoms; the film is strained by −0.9% and −2.1% in the plane and +1.4% along its normal", "values": {"valence_offset_eV": 0.96, "conduction_offset_eV": 0.29, "work_of_separation_J_per_m2": 1.94, "shortest_distance_across_A": 1.98, "interface_dipole_eV": 1.06, "alignment": "staggered (type II), with the lower conduction edge in In₄Sn₃O₁₂ and the higher valence edge in PtO₂"}, "standard_errors": {}, "definitions": {"valence_offset_eV": "The film's valence edge less the substrate's.", "conduction_offset_eV": "The film's conduction edge less the substrate's.", "work_of_separation_J_per_m2": "The energy to part the interface into two relaxed slabs, with the film still strained.", "shortest_distance_across_A": "The shortest distance between an atom of the substrate and one of the film.", "interface_dipole_eV": "How far joining raises the film's levels against the substrate's, from where a common vacuum level puts them."}, "search": ["the learned potential PET-MAD, with D3's dispersion, relaxed 32 placings of 2 pairs of endings, and has a work of separation of 1.70 J/m² for this one", "In₄Sn₃O₁₂ ends, before relaxing and in one cell of its face, in O₂, O₃ at 0.4 Å, In₃O at 0.9 Å, InSn₃ at 1.2 Å", "PtO₂ ends, before relaxing and in one cell of its face, in O, O at 0.9 Å, Pt₂ at 1.2 Å, O at 1.5 Å"], "other_endings": ["in the same DFT with In₄Sn₃O₁₂ ending in O₄, O₂ at 0.6 Å, InSn₃ at 0.9 Å, In₃O at 1.2 Å, which ranks 0.12 J/m² behind: valence offset +1.21 eV, conduction offset +0.54 eV, dipole +1.22 eV and work of separation 1.79 J/m², with a bare ionisation energy of 8.23 eV for In₄Sn₃O₁₂ and Pt–O nearest across (its joined cell's furthest atom, of O, moved 1.21 Å; less sure, for next to no gap in the joined cell, states deep in a bare slab's gap, a rearranged joined cell and the start of a reaction or of mixing)"], "bonding": "shortest distance across 1.98 Å (Pt–O, the film's atom first); contacts within 1.17 times their covalent radii and 0.7 Å of both atoms' shortest: Pt–O 5.1 per nm² at 1.98–2.13 Å, O–Sn 2.6 per nm² at 2.09–2.16 Å, O–In 2.6 per nm² at 2.18–2.42 Å", "structure": {"cell_A": [[6.178, 0.0, 0.0], [-3.084, 12.652, 0.0], [0.0, 0.0, 60.48]], "symbols": "O O O O O O In In In Sn Sn Sn In O O O O O O O O O O O O In Sn Sn Sn In In In O O O O O O O O O O O O In In In Sn Sn Sn In O O O O O O O O O O O O In Sn Sn Sn In In In O O O O O O O O O O O O In In In Sn Sn Sn In O O O O O O O O O O O O In Sn Sn Sn In In In O O O O O O O O O O O O In In In Sn Sn Sn In O O O O O O O O O O O O In Sn Sn Sn In In In O O O O O O O O Pt Pt O O O O Pt Pt O O O O Pt Pt O O O O Pt Pt O O O O Pt Pt O O O O Pt Pt O O O O Pt Pt O O O O Pt Pt O O O O Pt Pt O O O O Pt Pt O O O O Pt Pt O O O O Pt Pt O O O O Pt Pt O O O O Pt Pt O O O O Pt Pt O O O O Pt Pt O O O O Pt Pt O O O O Pt Pt O O O O Pt Pt O O O O Pt Pt O O O O Pt Pt O O O O Pt Pt O O O O Pt Pt O O O O Pt Pt O O O O Pt Pt O O O O Pt Pt O O O O Pt Pt O O O O Pt Pt O O", "substrate_atoms": 152, "positions_from_the_learned_potential_A": [[4.72, 4.4, 7.62], [1.53, 2.59, 7.6], [1.52, 6.14, 7.88], [4.94, 0.69, 7.83], [1.77, 10.11, 7.96], [-1.67, 11.74, 8.06], [3.75, 2.61, 8.3], [0.52, 11.78, 8.42], [3.57, 5.91, 8.6], [3.65, 9.95, 8.64], [0.87, 7.89, 8.74], [0.65, 1.05, 8.6], [0.52, 4.36, 8.56], [2.97, 8.02, 8.89], [-0.57, 9.37, 8.89], [-0.71, 6.54, 9.31], [2.71, 1.04, 9.37], [2.76, 4.13, 9.5], [-0.47, 2.64, 9.51], [0.65, 11.52, 10.51], [3.53, 10.11, 10.65], [0.54, 0.42, 10.65], [0.87, 7.94, 10.8], [0.67, 4.87, 10.94], [3.45, 6.26, 11.15], [-0.37, 9.85, 11.3], [2.54, 0.56, 11.36], [-0.62, 6.37, 11.4], [2.6, 4.37, 11.5], [2.77, 8.27, 11.61], [-0.29, 2.52, 11.59], [2.49, 11.69, 11.75], [1.86, 2.45, 11.83], [4.52, 4.04, 12.11], [4.38, 0.95, 12.13], [-1.35, 8.26, 12.23], [-1.13, 11.54, 12.46], [1.5, 9.93, 12.56], [-0.31, 6.17, 13.41], [2.28, 4.56, 13.51], [2.5, 7.82, 13.74], [-0.16, 2.48, 13.82], [2.75, 12.05, 13.87], [2.31, 0.96, 14.15], [4.83, 4.43, 14.22], [4.49, 0.95, 14.33], [-1.59, 7.83, 14.39], [-1.52, 11.71, 14.48], [1.75, 9.7, 14.56], [1.67, 2.87, 14.58], [1.53, 6.24, 14.69], [-2.34, 9.83, 14.78], [0.42, 11.22, 15.02], [0.3, 8.26, 15.19], [3.68, 2.97, 15.25], [3.89, 5.99, 15.36], [0.52, 4.49, 15.46], [4.71, 0.8, 16.41], [-1.75, 11.94, 16.51], [1.55, 2.31, 16.62], [1.85, 9.67, 16.68], [1.73, 6.72, 16.85], [-1.7, 8.11, 17.09], [0.61, 11.7, 17.18], [3.56, 2.41, 17.28], [0.39, 8.24, 17.31], [3.66, 6.23, 17.39], [-2.44, 10.11, 17.48], [0.74, 4.33, 17.54], [0.39, 0.86, 17.65], [2.91, 4.32, 17.72], [-0.6, 5.89, 18.0], [5.39, 2.8, 18.05], [-0.36, 10.12, 18.13], [2.94, 0.73, 18.36], [2.45, 11.76, 18.46], [0.7, 8.02, 19.32], [3.29, 6.4, 19.41], [3.52, 9.66, 19.64], [0.85, 4.32, 19.72], [0.67, 1.24, 19.77], [3.33, 2.81, 20.05], [-0.33, 6.27, 20.13], [-0.68, 2.8, 20.23], [-0.58, 9.67, 20.29], [2.58, 0.9, 20.38], [2.76, 11.54, 20.46], [2.68, 4.72, 20.49], [2.54, 8.08, 20.6], [-1.33, 11.67, 20.69], [4.51, 0.41, 20.92], [1.31, 10.11, 21.09], [4.69, 4.82, 21.15], [-1.28, 7.83, 21.27], [1.53, 6.33, 21.36], [-0.46, 2.64, 22.31], [2.35, 1.13, 22.41], [2.56, 4.15, 22.52], [2.86, 11.52, 22.58], [2.74, 8.56, 22.76], [-0.69, 9.95, 22.99], [4.71, 0.89, 23.08], [4.57, 4.25, 23.19], [1.4, 10.08, 23.21], [-1.5, 8.07, 23.3], [-1.43, 11.95, 23.39], [1.75, 6.17, 23.44], [1.4, 2.7, 23.55], [3.92, 6.16, 23.62], [0.41, 7.73, 23.91], [0.22, 4.65, 23.95], [0.65, 11.96, 24.03], [3.96, 2.57, 24.26], [0.37, 0.95, 24.36], [1.7, 9.86, 25.2], [-1.84, 8.26, 25.32], [-1.65, 11.48, 25.51], [1.87, 6.19, 25.63], [1.66, 3.06, 25.65], [4.3, 4.61, 26.11], [0.7, 8.1, 26.03], [0.35, 4.61, 26.18], [0.45, 11.5, 26.15], [3.58, 2.69, 26.28], [0.68, 0.74, 26.36], [3.68, 6.59, 26.39], [3.55, 9.94, 26.43], [2.74, 0.78, 26.53], [5.57, 2.3, 26.91], [2.35, 11.95, 27.0], [-0.5, 6.58, 26.92], [-0.13, 9.7, 27.19], [2.56, 8.27, 27.25], [0.97, 4.75, 28.32], [2.97, 2.73, 28.18], [3.59, 6.35, 28.56], [0.67, 0.71, 28.65], [-2.21, 10.5, 28.52], [0.48, 11.78, 28.94], [-0.12, 2.73, 29.03], [-0.52, 6.09, 28.99], [2.53, 11.73, 29.13], [-0.28, 9.8, 29.19], [2.73, 1.07, 29.41], [2.62, 8.0, 29.37], [2.78, 4.41, 29.44], [-1.61, 8.87, 30.39], [1.73, 9.72, 30.13], [0.48, 7.77, 29.15], [4.54, 2.13, 30.4], [4.85, 4.35, 29.34], [1.64, 2.73, 30.34], [1.87, 5.91, 52.88], [0.33, 8.11, 52.1], [1.87, 9.32, 51.69], [0.33, 6.15, 51.68], [0.33, 4.21, 51.4], [1.87, 6.45, 50.41], [1.87, 8.97, 49.67], [0.33, 4.91, 48.78], [1.87, 6.13, 48.44], [0.33, 9.29, 48.44], [0.33, 7.34, 48.1], [1.87, 3.26, 47.2], [1.87, 5.83, 46.45], [0.33, 8.08, 45.55], [1.87, 9.3, 45.2], [0.33, 6.13, 45.2], [0.33, 4.19, 44.86], [1.87, 6.44, 43.96], [1.87, 9.01, 43.21], [0.33, 4.93, 42.32], [1.87, 6.15, 41.97], [0.33, 9.31, 41.97], [0.33, 7.37, 41.63], [1.87, 3.3, 40.72], [1.87, 5.86, 39.97], [0.33, 8.11, 39.08], [1.87, 9.33, 38.73], [0.33, 6.17, 38.73], [0.33, 4.22, 38.39], [1.87, 6.47, 37.49], [1.87, 9.04, 36.74], [0.33, 4.95, 35.84], [1.88, 6.16, 35.5], [0.33, 9.32, 35.5], [0.33, 7.38, 35.16], [1.86, 3.3, 34.27], [1.89, 5.8, 33.52], [0.31, 8.06, 32.57], [1.77, 2.93, 32.3], [0.34, 6.11, 32.27], [0.24, 4.14, 31.87], [1.94, 6.24, 30.92], [1.87, 12.23, 52.88], [3.41, 1.79, 52.1], [4.96, 2.99, 51.69], [0.33, 12.48, 51.68], [0.33, 10.53, 51.4], [4.96, 0.13, 50.41], [4.96, 2.65, 49.67], [0.33, 11.24, 48.78], [1.87, 12.46, 48.44], [3.42, 2.97, 48.44], [3.41, 1.02, 48.1], [1.87, 9.59, 47.2], [1.87, 12.15, 46.45], [3.41, 1.75, 45.55], [4.96, 2.97, 45.2], [0.33, 12.46, 45.2], [0.33, 10.52, 44.86], [4.96, 0.12, 43.96], [4.96, 2.68, 43.21], [0.33, 11.26, 42.32], [1.87, 12.48, 41.97], [3.42, 2.99, 41.97], [3.42, 1.04, 41.63], [1.87, 9.62, 40.72], [1.87, 12.19, 39.97], [3.41, 1.79, 39.08], [4.96, 3.0, 38.73], [0.33, 12.49, 38.73], [0.33, 10.55, 38.39], [4.96, 0.15, 37.49], [4.96, 2.71, 36.74], [0.34, 11.27, 35.84], [1.88, 12.48, 35.52], [3.42, 3.01, 35.5], [3.43, 1.05, 35.22], [1.86, 9.57, 34.23], [1.88, 12.14, 33.57], [3.33, 1.69, 32.7], [1.8, 9.34, 32.2], [0.33, 12.4, 32.31], [0.21, 10.48, 31.87], [1.98, 12.44, 31.03], [-1.22, 5.91, 52.88], [3.41, 8.11, 52.1], [-1.22, 9.32, 51.69], [3.41, 6.15, 51.68], [3.41, 4.21, 51.4], [-1.22, 6.45, 50.41], [-1.21, 8.97, 49.67], [3.41, 4.91, 48.78], [-1.22, 6.13, 48.44], [3.42, 9.29, 48.44], [3.42, 7.34, 48.1], [4.96, 3.26, 47.2], [-1.22, 5.83, 46.45], [3.42, 8.08, 45.55], [-1.22, 9.3, 45.2], [3.42, 6.13, 45.2], [3.42, 4.19, 44.86], [-1.22, 6.44, 43.96], [-1.22, 9.01, 43.21], [3.41, 4.93, 42.32], [-1.22, 6.15, 41.97], [3.42, 9.31, 41.97], [3.42, 7.37, 41.63], [4.96, 3.3, 40.72], [-1.22, 5.86, 39.97], [3.42, 8.11, 39.08], [-1.22, 9.33, 38.73], [3.42, 6.17, 38.73], [3.42, 4.22, 38.39], [-1.22, 6.47, 37.49], [-1.22, 9.04, 36.74], [3.42, 4.95, 35.84], [-1.21, 6.16, 35.5], [3.42, 9.32, 35.49], [3.43, 7.38, 35.17], [4.96, 3.34, 34.24], [-1.2, 5.85, 33.53], [3.32, 8.05, 32.63], [4.85, 2.86, 32.24], [3.42, 6.1, 32.28], [3.33, 4.14, 31.83], [-1.18, 6.37, 31.04], [-1.22, 12.23, 52.88], [0.32, 1.79, 52.1], [1.87, 2.99, 51.69], [-2.76, 12.48, 51.68], [3.42, 10.53, 51.4], [1.87, 0.13, 50.41], [1.87, 2.65, 49.67], [3.42, 11.24, 48.78], [-1.22, 12.46, 48.44], [0.33, 2.97, 48.44], [0.33, 1.02, 48.1], [-1.22, 9.59, 47.2], [-1.21, 12.15, 46.45], [0.32, 1.75, 45.55], [1.87, 2.97, 45.2], [-2.76, 12.46, 45.2], [3.42, 10.52, 44.86], [1.87, 0.12, 43.96], [1.87, 2.68, 43.21], [3.42, 11.26, 42.32], [-1.22, 12.48, 41.97], [0.33, 2.99, 41.97], [0.33, 1.04, 41.63], [-1.22, 9.62, 40.72], [-1.21, 12.19, 39.97], [0.32, 1.79, 39.08], [1.87, 3.0, 38.73], [-2.76, 12.49, 38.73], [3.42, 10.55, 38.39], [1.87, 0.15, 37.49], [1.87, 2.71, 36.74], [3.43, 11.27, 35.83], [-1.2, 12.49, 35.53], [0.32, 3.01, 35.5], [0.33, 1.05, 35.2], [-1.21, 9.62, 34.27], [-1.19, 12.17, 33.57], [0.25, 1.72, 32.68], [-1.31, 9.22, 32.31], [-2.74, 12.44, 32.35], [3.4, 10.51, 31.96], [-1.2, 12.55, 31.05]], "relaxed_positions_A": [[4.72, 4.4, 7.62], [1.53, 2.59, 7.6], [1.52, 6.14, 7.88], [4.94, 0.69, 7.83], [1.77, 10.11, 7.96], [-1.67, 11.74, 8.06], [3.75, 2.61, 8.3], [0.52, 11.78, 8.42], [3.57, 5.91, 8.6], [3.65, 9.95, 8.64], [0.87, 7.89, 8.74], [0.65, 1.05, 8.6], [0.52, 4.36, 8.56], [2.97, 8.02, 8.89], [-0.57, 9.37, 8.89], [-0.71, 6.54, 9.31], [2.71, 1.04, 9.37], [2.76, 4.13, 9.5], [-0.47, 2.64, 9.51], [0.65, 11.52, 10.51], [3.53, 10.11, 10.65], [0.54, 0.42, 10.65], [0.87, 7.94, 10.8], [0.67, 4.87, 10.94], [3.45, 6.26, 11.15], [-0.37, 9.85, 11.3], [2.54, 0.56, 11.36], [-0.62, 6.37, 11.4], [2.6, 4.37, 11.5], [2.77, 8.27, 11.61], [-0.29, 2.52, 11.59], [2.49, 11.69, 11.75], [1.86, 2.45, 11.83], [4.52, 4.04, 12.11], [4.38, 0.95, 12.13], [-1.35, 8.26, 12.23], [-1.13, 11.54, 12.46], [1.5, 9.93, 12.56], [-0.31, 6.17, 13.41], [2.28, 4.56, 13.51], [2.5, 7.82, 13.74], [-0.16, 2.48, 13.82], [2.75, 12.05, 13.87], [2.31, 0.96, 14.15], [4.83, 4.43, 14.22], [4.49, 0.95, 14.33], [-1.59, 7.83, 14.39], [-1.52, 11.71, 14.48], [1.75, 9.7, 14.56], [1.67, 2.87, 14.58], [1.53, 6.24, 14.69], [-2.34, 9.83, 14.78], [0.42, 11.22, 15.02], [0.3, 8.26, 15.19], [3.68, 2.97, 15.25], [3.89, 5.99, 15.36], [0.52, 4.49, 15.46], [4.71, 0.8, 16.41], [-1.75, 11.94, 16.51], [1.55, 2.31, 16.62], [1.85, 9.67, 16.68], [1.73, 6.72, 16.85], [-1.7, 8.11, 17.09], [0.61, 11.7, 17.18], [3.56, 2.41, 17.28], [0.39, 8.24, 17.31], [3.66, 6.23, 17.39], [-2.44, 10.11, 17.48], [0.74, 4.33, 17.54], [0.39, 0.86, 17.65], [2.91, 4.32, 17.72], [-0.6, 5.89, 18.0], [5.39, 2.8, 18.05], [-0.36, 10.12, 18.13], [2.94, 0.73, 18.36], [2.45, 11.76, 18.46], [0.7, 8.02, 19.32], [3.29, 6.4, 19.41], [3.52, 9.66, 19.64], [0.85, 4.32, 19.72], [0.67, 1.24, 19.77], [3.33, 2.81, 20.05], [-0.33, 6.27, 20.13], [-0.68, 2.8, 20.23], [-0.58, 9.67, 20.29], [2.58, 0.9, 20.38], [2.76, 11.54, 20.46], [2.68, 4.72, 20.49], [2.54, 8.08, 20.6], [-1.33, 11.67, 20.69], [4.51, 0.41, 20.92], [1.31, 10.11, 21.09], [4.69, 4.82, 21.15], [-1.28, 7.83, 21.27], [1.53, 6.33, 21.36], [-0.46, 2.64, 22.31], [2.35, 1.13, 22.41], [2.56, 4.15, 22.52], [2.86, 11.52, 22.58], [2.74, 8.56, 22.76], [-0.69, 9.95, 22.99], [4.71, 0.89, 23.08], [4.57, 4.25, 23.19], [1.4, 10.08, 23.21], [-1.5, 8.07, 23.3], [-1.43, 11.95, 23.39], [1.75, 6.17, 23.44], [1.4, 2.7, 23.55], [3.92, 6.16, 23.62], [0.41, 7.73, 23.91], [0.22, 4.65, 23.95], [0.65, 11.96, 24.03], [3.96, 2.57, 24.26], [0.37, 0.95, 24.36], [1.71, 9.86, 25.19], [-1.86, 8.26, 25.31], [-1.64, 11.48, 25.5], [1.87, 6.2, 25.63], [1.67, 3.09, 25.64], [4.29, 4.62, 26.09], [0.7, 8.1, 26.04], [0.34, 4.62, 26.19], [0.45, 11.51, 26.15], [3.57, 2.7, 26.28], [0.67, 0.74, 26.37], [3.68, 6.6, 26.4], [3.55, 9.95, 26.42], [2.74, 0.8, 26.47], [5.57, 2.32, 26.89], [2.34, 11.97, 26.99], [-0.51, 6.58, 26.92], [-0.13, 9.7, 27.18], [2.56, 8.29, 27.25], [1.0, 4.78, 28.31], [2.95, 2.73, 28.16], [3.59, 6.37, 28.55], [0.68, 0.72, 28.63], [-2.2, 10.53, 28.5], [0.48, 11.79, 28.92], [-0.13, 2.73, 29.04], [-0.51, 6.11, 28.98], [2.54, 11.74, 29.13], [-0.29, 9.82, 29.18], [2.74, 1.08, 29.43], [2.6, 7.99, 29.38], [2.79, 4.41, 29.43], [-1.6, 8.9, 30.38], [1.73, 9.73, 30.12], [0.47, 7.79, 29.12], [4.52, 2.15, 30.37], [4.85, 4.37, 29.25], [1.64, 2.75, 30.33], [1.88, 5.85, 52.87], [0.33, 8.05, 52.08], [1.88, 9.26, 51.67], [0.33, 6.09, 51.66], [0.33, 4.15, 51.38], [1.88, 6.39, 50.39], [1.88, 8.91, 49.65], [0.33, 4.85, 48.76], [1.88, 6.07, 48.43], [0.34, 9.23, 48.42], [0.34, 7.28, 48.08], [1.88, 3.2, 47.18], [1.88, 5.76, 46.43], [0.33, 8.02, 45.53], [1.88, 9.23, 45.19], [0.34, 6.07, 45.19], [0.34, 4.13, 44.84], [1.88, 6.38, 43.94], [1.88, 8.94, 43.19], [0.33, 4.87, 42.3], [1.88, 6.09, 41.95], [0.34, 9.25, 41.95], [0.34, 7.31, 41.61], [1.88, 3.23, 40.71], [1.88, 5.8, 39.96], [0.33, 8.05, 39.06], [1.88, 9.27, 38.72], [0.34, 6.1, 38.71], [0.34, 4.16, 38.37], [1.88, 6.41, 37.47], [1.88, 8.98, 36.72], [0.34, 4.91, 35.83], [1.89, 6.11, 35.48], [0.34, 9.27, 35.49], [0.34, 7.32, 35.14], [1.87, 3.26, 34.27], [1.89, 5.76, 33.5], [0.32, 8.05, 32.57], [1.77, 2.92, 32.29], [0.34, 6.1, 32.26], [0.24, 4.12, 31.87], [1.94, 6.23, 30.91], [1.88, 12.17, 52.87], [3.42, 1.72, 52.08], [4.96, 2.93, 51.67], [0.34, 12.42, 51.66], [0.34, 10.47, 51.38], [4.96, 0.06, 50.39], [4.97, 2.58, 49.65], [0.34, 11.17, 48.76], [1.88, 12.39, 48.43], [3.42, 2.9, 48.42], [3.42, 0.95, 48.08], [1.88, 9.53, 47.18], [1.88, 12.09, 46.43], [3.42, 1.69, 45.53], [4.97, 2.91, 45.19], [0.34, 12.4, 45.19], [0.34, 10.45, 44.84], [4.97, 0.05, 43.94], [4.97, 2.62, 43.19], [0.34, 11.2, 42.3], [1.88, 12.41, 41.95], [3.42, 2.93, 41.95], [3.42, 0.98, 41.61], [1.88, 9.56, 40.71], [1.88, 12.12, 39.96], [3.42, 1.72, 39.06], [4.97, 2.94, 38.72], [0.34, 12.43, 38.71], [0.34, 10.49, 38.37], [4.97, 0.09, 37.47], [4.97, 2.65, 36.72], [0.35, 11.22, 35.83], [1.89, 12.43, 35.51], [3.43, 2.96, 35.49], [3.44, 1.0, 35.19], [1.87, 9.52, 34.23], [1.89, 12.1, 33.55], [3.33, 1.69, 32.68], [1.81, 9.32, 32.21], [0.33, 12.39, 32.31], [0.23, 10.47, 31.9], [1.99, 12.43, 31.02], [-1.21, 5.85, 52.87], [3.42, 8.05, 52.08], [-1.21, 9.26, 51.67], [3.42, 6.09, 51.66], [3.42, 4.15, 51.38], [-1.21, 6.39, 50.39], [-1.21, 8.91, 49.65], [3.42, 4.85, 48.76], [-1.21, 6.07, 48.43], [3.43, 9.23, 48.42], [3.43, 7.28, 48.08], [4.97, 3.2, 47.18], [-1.21, 5.76, 46.43], [3.42, 8.02, 45.53], [-1.21, 9.23, 45.19], [3.42, 6.07, 45.19], [3.43, 4.13, 44.84], [-1.21, 6.38, 43.94], [-1.21, 8.94, 43.19], [3.42, 4.87, 42.3], [-1.21, 6.09, 41.95], [3.43, 9.25, 41.95], [3.43, 7.31, 41.61], [4.97, 3.23, 40.71], [-1.21, 5.8, 39.96], [3.42, 8.05, 39.06], [-1.21, 9.27, 38.72], [3.42, 6.1, 38.71], [3.43, 4.16, 38.37], [-1.21, 6.41, 37.47], [-1.21, 8.98, 36.72], [3.43, 4.9, 35.83], [-1.2, 6.11, 35.49], [3.43, 9.27, 35.48], [3.43, 7.32, 35.14], [4.96, 3.3, 34.25], [-1.2, 5.82, 33.5], [3.34, 8.05, 32.6], [4.85, 2.85, 32.24], [3.42, 6.09, 32.27], [3.34, 4.12, 31.82], [-1.17, 6.37, 31.02], [-1.21, 12.17, 52.87], [0.33, 1.72, 52.08], [1.88, 2.93, 51.67], [-2.75, 12.42, 51.66], [3.42, 10.47, 51.38], [1.88, 0.06, 50.39], [1.88, 2.58, 49.65], [3.43, 11.17, 48.76], [-1.21, 12.39, 48.43], [0.33, 2.9, 48.42], [0.33, 0.95, 48.08], [-1.21, 9.53, 47.18], [-1.21, 12.09, 46.43], [0.33, 1.69, 45.53], [1.88, 2.91, 45.19], [-2.75, 12.4, 45.19], [3.43, 10.45, 44.84], [1.88, 0.05, 43.94], [1.88, 2.62, 43.19], [3.42, 11.2, 42.3], [-1.21, 12.41, 41.95], [0.33, 2.93, 41.95], [0.34, 0.98, 41.61], [-1.21, 9.56, 40.71], [-1.21, 12.12, 39.96], [0.33, 1.72, 39.06], [1.88, 2.94, 38.72], [-2.75, 12.43, 38.71], [3.43, 10.49, 38.37], [1.88, 0.09, 37.47], [1.88, 2.65, 36.72], [3.44, 11.22, 35.83], [-1.19, 12.44, 35.51], [0.33, 2.96, 35.49], [0.34, 1.0, 35.17], [-1.2, 9.59, 34.27], [-1.18, 12.15, 33.55], [0.25, 1.71, 32.67], [-1.29, 9.22, 32.3], [-2.73, 12.42, 32.34], [3.41, 10.49, 31.97], [-1.2, 12.53, 31.04]], "largest_force_eV_per_A": 0.077}, "notes_on_the_results": {"warnings": ["Alone, the slab of PtO₂ has states deep in its gap, as a face that isn't fully reconstructed does. Its bare levels, the dipole and the work may therefore be far from a real surface's, and so may the line-up where the crystals hardly bond.", "The joined cell has next to no gap in r²SCAN, so the offsets depend on how the states there are filled.", "The joined cell has rearranged, moving an atom of O in In₄Sn₃O₁₂ by 1.7 Å, and another search could end elsewhere."]}, "run_times": ["structure search with the learned potential PET-MAD and D3 (320 atoms): 1,506 s on 16 vCPUs (Intel Xeon).", "r²SCAN+rVV10 potentials and edges of a bulk crystal in our DFT code, 2 runs (6 to 38 atoms): 5 to 14 s each on 16 vCPUs (AMD EPYC).", "HSE06 band edges of a bulk crystal in our DFT code (38 atoms): 17 s on 60 vCPUs (AMD EPYC).", "HSE06 band edges of a bulk crystal in our DFT code (6 atoms): 6 s on 16 vCPUs (AMD EPYC).", "r²SCAN+rVV10 relaxation of a slab in our DFT code, 2 runs (320 atoms): 1,775 to 1,858 s each on 60 vCPUs (Intel Xeon).", "r²SCAN+rVV10 single point of a slab in our DFT code, 2 runs (320 atoms): 330 to 359 s each on 60 vCPUs (Intel Xeon).", "r²SCAN+rVV10 relaxation of a slab in our DFT code, 3 runs (152 to 168 atoms): 153 to 359 s each on 16 vCPUs (AMD EPYC, Intel Xeon).", "r²SCAN+rVV10 single point of a slab in our DFT code, 3 runs (152 to 168 atoms): 115 to 143 s each on 16 vCPUs (AMD EPYC, Intel Xeon)."]}